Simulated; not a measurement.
{"material": "R-3m RbHoS₂(0001) on P4/nmm BiOI(001)", "family": "junctions of semiconductors and insulators", "design": {"substrate": "BiOI", "film": "RbHoS2", "fit": 1}, "method": "One abrupt interface between two stoichiometric slabs in vacuum, at 0 K, with the film strained to the substrate. Indices are on the axes of each space group's standard setting. Each crystal was relaxed beforehand in r²SCAN+rVV10 in VASP. The learned potential PET-MAD ranked its faces and endings, and with D3 chose the arrangement, and but for magnetic metals and some other magnets set the film's thinning and inner displacements and each slab's far face, which DFT holds as they are. r²SCAN+rVV10 in our DFT code (PAW, 480 eV, dipole correction) relaxed up to 6 Å on each side of the interface, and the same atoms of each slab alone, for up to three pairs of endings. The values are those of the pair with the highest work of separation less the cost of its two cuts, which is the potential's less what the bare slabs gain in DFT. Band edges are those of the unstrained bulk crystals in HSE06, plus any spin–orbit shift, lined up by the atoms' potentials in each slab's middle, and followed to the interface along any field there. The spin–orbit shifts of BiOI are HSE06's own, on that build. They're how far the whole zone's edges move, against the mean potential, when the coupling is turned on. The spin–orbit shifts of RbHoS₂ are from r²SCAN in VASP.", "check_against_measurements": {"summary": "The valence offsets were compared with published measurements on 103 pairs, whatever face was measured, and the conduction offsets on 40, many of them derived from measured gaps. They were 0.91 and 0.93 eV off (root mean square). Half of the valence offsets were within 0.38 eV, but 19 missed by over 1 eV, and the worst by 3.9 eV. Sorted afterwards, those with a face that is said to be made neutral by a partly filled plane, or with a warning of a field, did no better than predicting no change, and those with a gap of over 6 eV were about 1.2 eV off. The work and the dipole are unchecked. About a fifth of the library was added after this comparison: most of its magnets, ordered alloys and semimetals, every crystal of over 24 atoms, and those with Pr, Nd or a noble gas.", "properties": {"valence offset": {"bar": "missed, with a mean error in a change of 0.92 eV, against a bar of 0.35 and 1.76 for predicting no change", "least_change_taken_as_resolved": "0.95 eV"}, "conduction offset": {"bar": "missed, with a mean error in a change of 0.70 eV, against a bar of 0.35 and 1.42 for predicting no change", "least_change_taken_as_resolved": "0.95 eV"}}}, "known_limit": "Where our DFT code holds a lanthanide's 4f shell in the core, it uses pslibrary's PAW files with an added f projector. That projector was set by agreement with VASP, so a repeat in VASP isn't wholly independent. Our DFT code often warns that a k-mesh, which is shifted off Γ, lacks the crystal's symmetry. For 107 bulk crystals with that warning, the HSE06 gaps were within 0.1 eV of VASP's. Its effect on the slabs is untested.", "warnings": ["The 4f electrons of Ho are held in the core, as for a trivalent atom, by pslibrary's PAW files with an added f projector that was set by agreement with VASP.", "Nothing tests how far the two crystals would react in time, or whether this interface could be grown. Other faces, endings or oxygen contents can give very different values."], "caution": "Some of these results are doubtful; see the notes after them.", "substrate": {"formula": "BiOI", "space_group": "P4/nmm", "lattice_lengths_A": [3.995, 3.995, 9.234], "face": "(001)", "cells_in_the_ending": 1, "outer_planes_before_relaxing": "I, Bi at 1.8 Å", "on_the_relaxed_bare_face": "each element's outermost atom lies at a depth of 0.0 Å for I, 1.9 Å for Bi and 3.1 Å for O", "hse06_gap_eV": 1.89, "r2scan_rvv10_gap_without_spin_orbit_coupling_eV": 1.91, "spin_orbit_coupling_included": true, "bare_ionisation_energy_eV": 6.88, "bare_electron_affinity_eV": 4.99}, "film": {"formula": "RbHoS2", "space_group": "R-3m", "lattice_lengths_A": [4.022, 4.022, 22.815], "face": "(0001)", "cells_in_the_ending": 2, "outer_planes_before_relaxing": "Rb, S₂ at 2.3 Å", "on_the_relaxed_bare_face": "each element's outermost atom lies at a depth of 0.0 Å for Rb, 2.0 Å for S and 3.5 Å for Ho", "note": "The lattice lengths are the unstrained crystal's, and the bare levels the strained film's.", "hse06_gap_eV": 3.16, "r2scan_rvv10_gap_without_spin_orbit_coupling_eV": 2.62, "spin_orbit_coupling_included": true, "bare_ionisation_energy_eV": 1.84, "bare_electron_affinity_eV": -1.31}, "fit": "6 cells of RbHoS₂(0001) on 5 of BiOI(001), with [11-20] along [100], in 79.8 Å² and 132 atoms; the film is strained by −0.7% and −4.4% in the plane and +1.8% along its normal", "values": {"valence_offset_eV": null, "conduction_offset_eV": null, "work_of_separation_J_per_m2": 0.33, "shortest_distance_across_A": 3.65, "interface_dipole_eV": null, "alignment": null}, "standard_errors": {"valence_offset_eV": null, "conduction_offset_eV": null, "interface_dipole_eV": null}, "definitions": {"valence_offset_eV": "The film's valence edge less the substrate's.", "conduction_offset_eV": "The film's conduction edge less the substrate's.", "work_of_separation_J_per_m2": "The energy to part the interface into two relaxed slabs, with the film still strained.", "shortest_distance_across_A": "The shortest distance between an atom of the substrate and one of the film.", "interface_dipole_eV": "How far joining raises the film's levels against the substrate's, from where a common vacuum level puts them.", "standard_errors": "Rough allowances for tied endings, a field in a slab, charge in r²SCAN's bands or a semimetal's gap on the k-mesh. They aren't statistical, and leave out the method's own error."}, "search": ["the learned potential PET-MAD, with D3's dispersion, relaxed 32 placings, and has a work of separation of 0.56 J/m² for this one", "BiOI ends, before relaxing and in one cell of its face, in I, Bi at 1.8 Å", "RbHoS₂(0001) is made neutral by a partly filled outer plane, and ends, before relaxing and in 2 cells of its face, in Rb, S₂ at 2.3 Å", "the potential has no spin, and was given Y in place of Ho"], "other_endings": [], "bonding": "shortest distance across 3.65 Å (Rb–I, the film's atom first); contacts within 1.17 times their covalent radii and 0.7 Å of both atoms' shortest: Rb–I 10.0 per nm² at 3.65–4.18 Å", "structure": {"cell_A": [[3.995, 0.0, 0.0], [0.0, 19.974, 0.0], [0.0, 0.0, 56.0]], "symbols": "I Bi O O Bi I I Bi O O Bi I I Bi O O Bi I I Bi O O Bi I I Bi O O Bi I I Bi O O Bi I I Bi O O Bi I I Bi O O Bi I I Bi O O Bi I I Bi O O Bi I Rb S S Ho Ho S S Rb Rb S S Ho Ho S S Rb Rb S S Ho Ho S S Rb Rb S S Ho Ho S S Rb Rb S S Ho Ho S S Rb Rb S S Ho Ho S S Rb Rb S S Ho Ho S S Rb Rb S S Ho Ho S S Rb Rb S S Ho Ho S S Rb", "substrate_atoms": 60, "positions_from_the_learned_potential_A": [[2.0, 0.0, 7.53], [3.99, 1.99, 9.38], [3.99, 19.97, 10.6], [2.0, 2.0, 10.6], [2.0, 0.0, 11.82], [0.0, 2.0, 13.66], [2.0, 0.0, 16.77], [0.0, 2.0, 18.61], [3.99, 0.01, 19.87], [2.0, 1.99, 19.87], [2.0, 0.0, 21.04], [3.99, 1.96, 23.08], [2.0, 4.0, 7.53], [3.99, 5.99, 9.38], [3.99, 3.99, 10.6], [2.0, 5.99, 10.6], [2.0, 3.99, 11.82], [0.0, 5.99, 13.66], [2.0, 3.99, 16.77], [0.0, 5.99, 18.61], [3.99, 3.98, 19.87], [2.0, 5.99, 19.86], [2.0, 3.98, 21.03], [0.0, 6.0, 22.89], [2.0, 7.99, 7.53], [3.99, 9.98, 9.38], [3.99, 7.99, 10.6], [2.0, 9.99, 10.6], [2.0, 7.99, 11.82], [0.0, 9.99, 13.66], [2.0, 7.99, 16.77], [0.0, 9.99, 18.61], [3.99, 7.99, 19.86], [2.0, 9.99, 19.86], [2.0, 8.01, 21.02], [0.01, 10.0, 23.03], [2.0, 11.99, 7.53], [3.99, 13.98, 9.38], [3.99, 11.98, 10.6], [2.0, 13.98, 10.6], [2.0, 11.98, 11.82], [0.0, 13.98, 13.66], [2.0, 11.98, 16.77], [0.0, 13.98, 18.61], [0.0, 11.98, 19.87], [2.0, 13.98, 19.87], [2.0, 11.99, 21.04], [0.0, 14.0, 23.02], [2.0, 15.98, 7.53], [3.99, 17.97, 9.38], [3.99, 15.98, 10.6], [2.0, 17.97, 10.6], [2.0, 15.98, 11.82], [0.0, 17.98, 13.66], [2.0, 15.98, 16.77], [0.0, 17.98, 18.61], [0.0, 15.97, 19.86], [2.0, 17.98, 19.86], [2.0, 15.97, 21.03], [0.0, 17.94, 22.94], [2.02, 12.66, 48.47], [2.02, 10.41, 46.38], [0.02, 13.76, 46.39], [2.01, 14.85, 44.87], [0.02, 11.49, 44.87], [2.01, 12.6, 43.34], [0.02, 15.92, 43.33], [0.02, 13.68, 41.0], [2.02, 10.35, 41.0], [0.02, 11.47, 38.64], [2.02, 14.8, 38.64], [0.02, 15.9, 37.13], [2.02, 12.57, 37.13], [0.02, 13.66, 35.62], [2.02, 10.33, 35.62], [2.02, 14.78, 33.26], [0.02, 11.46, 33.26], [2.01, 12.52, 30.98], [0.01, 15.86, 30.95], [2.01, 10.26, 29.43], [0.01, 13.62, 29.39], [2.01, 14.67, 27.88], [0.01, 11.33, 27.95], [2.01, 12.26, 25.68], [2.02, 6.0, 48.47], [2.02, 3.75, 46.38], [0.02, 7.1, 46.39], [2.01, 8.19, 44.87], [0.02, 4.83, 44.87], [2.01, 5.95, 43.34], [0.02, 9.26, 43.33], [0.02, 7.02, 41.0], [2.02, 3.69, 41.0], [0.02, 4.81, 38.64], [2.02, 8.14, 38.64], [0.02, 9.24, 37.13], [2.02, 5.91, 37.13], [0.02, 7.0, 35.62], [2.02, 3.67, 35.62], [2.02, 8.13, 33.26], [0.02, 4.8, 33.26], [2.01, 5.86, 31.03], [0.01, 9.2, 31.02], [2.01, 3.61, 29.48], [0.01, 6.97, 29.46], [2.01, 8.03, 27.97], [0.01, 4.69, 28.02], [2.01, 5.7, 25.86], [2.02, 19.32, 48.47], [2.02, 17.07, 46.38], [0.02, 0.44, 46.39], [2.01, 1.53, 44.87], [0.02, 18.15, 44.87], [2.01, 19.26, 43.34], [0.02, 2.6, 43.33], [0.02, 0.36, 41.0], [2.02, 17.0, 41.0], [0.02, 18.13, 38.64], [2.02, 1.48, 38.64], [0.02, 2.58, 37.13], [2.02, 19.22, 37.13], [0.02, 0.34, 35.62], [2.02, 16.99, 35.62], [2.02, 1.47, 33.26], [0.02, 18.11, 33.26], [2.01, 19.16, 30.97], [0.01, 2.52, 31.03], [2.01, 16.92, 29.35], [0.01, 0.3, 29.41], [2.01, 1.43, 27.95], [0.01, 18.05, 27.89], [2.01, 19.27, 25.7]], "relaxed_positions_A": [[2.0, 0.0, 7.53], [3.99, 1.99, 9.38], [3.99, 19.97, 10.6], [2.0, 2.0, 10.6], [2.0, 0.0, 11.82], [0.0, 2.0, 13.66], [2.0, 0.0, 16.77], [0.0, 2.0, 18.61], [3.99, 0.0, 19.84], [2.0, 2.0, 19.83], [2.0, 0.01, 21.03], [4.0, 1.99, 22.96], [2.0, 4.0, 7.53], [3.99, 5.99, 9.38], [3.99, 3.99, 10.6], [2.0, 5.99, 10.6], [2.0, 3.99, 11.82], [0.0, 5.99, 13.66], [2.0, 3.99, 16.77], [0.0, 5.99, 18.61], [3.99, 3.99, 19.84], [2.0, 5.99, 19.83], [2.0, 3.98, 21.02], [0.0, 6.0, 22.86], [2.0, 7.99, 7.53], [3.99, 9.98, 9.38], [3.99, 7.99, 10.6], [2.0, 9.99, 10.6], [2.0, 7.99, 11.82], [0.0, 9.99, 13.66], [2.0, 7.99, 16.77], [0.0, 9.99, 18.61], [3.99, 8.0, 19.84], [2.0, 9.99, 19.83], [2.0, 8.01, 21.02], [0.0, 10.0, 22.96], [2.0, 11.99, 7.53], [3.99, 13.98, 9.38], [3.99, 11.98, 10.6], [2.0, 13.98, 10.6], [2.0, 11.98, 11.82], [0.0, 13.98, 13.66], [2.0, 11.98, 16.77], [0.0, 13.98, 18.61], [0.0, 11.98, 19.84], [2.0, 13.98, 19.83], [2.0, 11.98, 21.03], [0.0, 13.99, 22.93], [2.0, 15.98, 7.53], [3.99, 17.97, 9.38], [3.99, 15.98, 10.6], [2.0, 17.97, 10.6], [2.0, 15.98, 11.82], [0.0, 17.98, 13.66], [2.0, 15.98, 16.77], [0.0, 17.98, 18.61], [0.0, 15.98, 19.84], [2.0, 17.97, 19.83], [2.0, 15.97, 21.02], [0.0, 17.95, 22.9], [2.01, 12.66, 48.56], [2.01, 10.41, 46.47], [0.01, 13.76, 46.48], [2.0, 14.85, 44.96], [0.01, 11.49, 44.96], [2.01, 12.6, 43.43], [0.01, 15.92, 43.42], [0.01, 13.68, 41.09], [2.01, 10.35, 41.09], [0.01, 11.47, 38.73], [2.01, 14.8, 38.73], [0.01, 15.9, 37.22], [2.01, 12.57, 37.22], [0.01, 13.66, 35.71], [2.01, 10.33, 35.71], [2.01, 14.79, 33.35], [0.01, 11.46, 33.35], [2.01, 12.52, 30.98], [0.01, 15.86, 30.96], [2.01, 10.27, 29.47], [0.01, 13.62, 29.44], [2.01, 14.68, 27.94], [0.01, 11.34, 27.98], [2.01, 12.34, 25.78], [2.01, 6.0, 48.56], [2.01, 3.75, 46.47], [0.01, 7.1, 46.48], [2.0, 8.19, 44.96], [0.01, 4.83, 44.96], [2.01, 5.95, 43.43], [0.01, 9.26, 43.42], [0.01, 7.02, 41.09], [2.01, 3.69, 41.09], [0.01, 4.81, 38.73], [2.01, 8.14, 38.73], [0.01, 9.24, 37.22], [2.01, 5.91, 37.22], [0.01, 7.0, 35.71], [2.01, 3.67, 35.71], [2.01, 8.13, 33.35], [0.01, 4.8, 33.35], [2.01, 5.87, 31.02], [0.01, 9.21, 31.01], [2.01, 3.61, 29.53], [0.01, 6.97, 29.49], [2.01, 8.03, 28.0], [0.01, 4.68, 28.05], [2.01, 5.71, 25.91], [2.01, 19.32, 48.56], [2.01, 17.07, 46.47], [0.01, 0.44, 46.48], [2.0, 1.53, 44.96], [0.01, 18.15, 44.96], [2.01, 19.26, 43.43], [0.01, 2.6, 43.42], [0.01, 0.36, 41.09], [2.01, 17.0, 41.09], [0.01, 18.13, 38.73], [2.01, 1.48, 38.73], [0.01, 2.58, 37.22], [2.01, 19.22, 37.22], [0.01, 0.35, 35.71], [2.01, 16.99, 35.71], [2.01, 1.47, 33.35], [0.01, 18.11, 33.35], [2.01, 19.15, 30.98], [0.01, 2.52, 31.04], [2.01, 16.92, 29.41], [0.01, 0.3, 29.47], [2.01, 1.41, 28.02], [0.01, 18.04, 27.94], [2.01, 19.23, 25.81]], "largest_force_eV_per_A": 0.017}, "notes_on_the_results": {"warnings": ["The slab of BiOI carries a field. The values are less sure for that.", "In the slab of RbHoS₂, the elements' potentials have shifted from the bulk's by amounts that differ by 0.27 eV, and their mean places its edges.", "Alone, the slab of RbHoS₂ has states deep in its gap, as a face that isn't fully reconstructed does. Its bare levels, the dipole and the work may therefore be far from a real surface's, and so may the line-up where the crystals hardly bond.", "The comparison with measurements had no search of the whole zone, and took every spin–orbit shift from r²SCAN, so it doesn't test how the edges of BiOI are found here."], "why_null": "Values of valence_offset_eV, conduction_offset_eV, interface_dipole_eV and alignment that aren't known to be sound are left out."}, "run_times": ["structure search with the learned potential PET-MAD and D3 (132 atoms): 225 s on 16 vCPUs (AMD EPYC).", "r²SCAN+rVV10 potentials and edges of a bulk crystal in our DFT code, 2 runs (4 to 6 atoms): 5 to 7 s each on 16 vCPUs (AMD EPYC).", "HSE06 band edges of a bulk crystal in our DFT code (6 atoms): 9 s on 16 vCPUs (Intel Xeon).", "HSE06 band edges of a bulk crystal in our DFT code (4 atoms): 28 s on 16 vCPUs (Intel Xeon).", "r²SCAN+rVV10 relaxation of a slab in our DFT code, 3 runs (60 to 132 atoms): 59 to 2,082 s each on 16 vCPUs (AMD EPYC, Intel Xeon).", "r²SCAN+rVV10 single point of a slab in our DFT code, 3 runs (60 to 132 atoms): 44 to 826 s each on 16 vCPUs (AMD EPYC, Intel Xeon).", "HSE06 band edges of BiOI, at listed points and over the zone, in our DFT code (6 atoms): 17 s on 16 vCPUs (Intel Xeon).", "HSE06 band edges of BiOI over the zone, without and with spin–orbit coupling, each started from r²SCAN, in our DFT code (6 atoms): 41 s on 16 vCPUs (Intel Xeon).", "HSE06 band edges of RbHoS₂, at listed points and over the zone, in our DFT code (4 atoms): 12 s on 16 vCPUs (Intel Xeon)."]}